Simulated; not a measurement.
{"material": "Fm-3m PrH₂(111) on R3c Ag₃AsS₃(11-20)", "family": "metals on semiconductors and insulators", "design": {"substrate": "Ag3AsS3", "film": "PrH2", "fit": 1}, "method": "One abrupt interface between two stoichiometric slabs in vacuum, at 0 K, with the film strained to the substrate. Indices are on the axes of each space group's standard setting. Each crystal was relaxed beforehand in r²SCAN+rVV10 in VASP. The learned potential PET-MAD ranked its faces and endings, and with D3 chose the arrangement, and but for magnetic metals and some other magnets set the film's thinning and inner displacements and each slab's far face, which DFT holds as they are. r²SCAN+rVV10 in our DFT code (PAW, 480 eV, dipole correction) relaxed up to 6 Å on each side of the interface, and the same atoms of each slab alone, for up to three pairs of endings. The values are those of the pair with the highest work of separation less the cost of its two cuts, which is the potential's less what the bare slabs gain in DFT. Band edges are those of the unstrained bulk crystals in HSE06, plus any spin–orbit shift from r²SCAN in VASP, lined up by the atoms' potentials in each slab's middle, and followed to the interface along any field there.", "check_against_measurements": {"summary": "The barriers were compared with published measurements on 249 pairs, whatever face was measured and with a pair's two barriers related by its measured gap, and were 0.45 eV off for electrons and 0.53 for holes (root mean square), with the largest misses on wide gaps. Their differences between two substrates under one metal beat predicting none, though for electrons only narrowly without the gaps of over 5 eV, but those between two metals on one substrate didn't: they were 0.44 eV off against 0.38, though 70% of those measured at 0.2 eV or more had the right sign. The works were compared with those of 62 pairs, mostly from liquid drops on ceramics or glass and then raised by 28% (the median by which the solid metals' calculated surface energies exceed their liquids' measured surface tensions), and were 0.76 J/m² too high on average, most of all on nitrides, SiC and diamond, and their differences were worse than predicting none (1.04 against 0.54 J/m²). The dipole is unchecked. Where two metals' barriers were calculated to differ by 0.65 eV or more, the measured difference was typically a third of that, so a ranking of metals is the calculation's, and may not hold in real contacts. The 25 electron barriers that were calculated at 0.6 eV or less, with 1.5 eV or more for holes, were 0.5 eV too low on average. About a fifth of the library was added after this comparison: most of its magnets, ordered alloys and semimetals, every crystal of over 24 atoms, and those with Pr, Nd or a noble gas. Eleven electron barriers with those metals, seven of them Cr's, were then 0.77 eV off, or 0.43 without Cr on BN, which was 2.2 eV too low. Three more were stopped unfinished.", "properties": {"electron barrier": {"bar": "missed, with an error in a change of substrate of 0.63 eV, against a bar of 0.40 and 1.31 for predicting no change", "least_change_taken_as_resolved": "0.65 eV"}, "hole barrier": {"bar": "missed, with an error in a change of substrate of 0.80 eV, against a bar of 0.40 and 1.71 for predicting no change", "least_change_taken_as_resolved": "0.8 eV"}}, "failed": {"a barrier's change between two metals on one substrate": "an error of 0.44 eV, against a bar of 0.40 and 0.38 for predicting no change", "work of separation": "an error in a change of 1.04 J/m², against a bar of 0.45 and 0.54 for predicting no change"}}, "known_limit": "Against measurements of liquid metals on crystals with a gap, this method's works of separation did worse than predicting no change. They are those of ideal, clean faces, and can be many times the measured ones, above all on diamond, SiC and nitrides.", "warnings": ["The 4f electrons of Pr are held in the core, as for a trivalent atom, by pslibrary's PAW files with an added f projector that was set by agreement with VASP.", "Nothing tests how far the two crystals would react in time, or whether this interface could be grown. Other faces, endings or oxygen contents can give very different values."], "caution": "Some of these results are doubtful; see the notes after them.", "substrate": {"formula": "Ag3AsS3", "space_group": "R3c", "lattice_lengths_A": [10.714, 10.714, 8.835], "face": "(11-20)", "cells_in_the_ending": 1, "outer_planes_before_relaxing": "Ag, AgS₂ at 0.7 Å, Ag at 1.4 Å, As₂S₂ at 2.5 Å", "on_the_relaxed_bare_face": "each element's outermost atom lies at a depth of 0.0 Å for S, 0.6 Å for Ag and 1.8 Å for As", "hse06_gap_eV": 1.78, "r2scan_rvv10_gap_without_spin_orbit_coupling_eV": 1.21, "spin_orbit_coupling_included": true, "bare_ionisation_energy_eV": 5.5, "bare_electron_affinity_eV": 3.72}, "film": {"formula": "PrH2", "space_group": "Fm-3m", "lattice_lengths_A": [5.542, 5.542, 5.542], "face": "(111)", "cells_in_the_ending": 1, "outer_planes_before_relaxing": "H, Pr at 0.8 Å, H at 1.6 Å", "on_the_relaxed_bare_face": "each element's outermost atom lies at a depth of 0.0 Å for H and 0.9 Å for Pr", "note": "The lattice lengths are the unstrained crystal's, and the bare levels the strained film's.", "bare_work_function_eV": 2.83}, "fit": "8 cells of PrH₂(111) on 2 of Ag₃AsS₃(11-20), with [1-21] along [1-10-1], in 109.3 Å² and 236 atoms; the film is strained by +3.8% and −1.0% in the plane and −0.4% along its normal", "values": {"electron_barrier_eV": 0.79, "hole_barrier_eV": 0.98, "work_of_separation_J_per_m2": 1.7, "shortest_distance_across_A": 2.76, "interface_dipole_eV": -1.69}, "standard_errors": {}, "definitions": {"electron_barrier_eV": "The substrate's conduction edge less the Fermi level.", "hole_barrier_eV": "The Fermi level less the substrate's valence edge.", "work_of_separation_J_per_m2": "The energy to part the interface into two relaxed slabs, with the film still strained.", "shortest_distance_across_A": "The shortest distance between an atom of the substrate and one of the film.", "interface_dipole_eV": "How far joining raises the film's levels against the substrate's, from where a common vacuum level puts them."}, "search": ["the learned potential PET-MAD, with D3's dispersion, relaxed 32 placings, and has a work of separation of 1.94 J/m² for this one", "Ag₃AsS₃ ends, before relaxing and in one cell of its face, in Ag, AgS₂ at 0.7 Å, Ag at 1.4 Å, As₂S₂ at 2.5 Å", "PrH₂ ends, before relaxing and in one cell of its face, in H, Pr at 0.8 Å, H at 1.6 Å", "the potential has no spin, and was given La in place of Pr"], "other_endings": [], "bonding": "shortest distance across 2.76 Å (H–Ag, the film's atom first); contacts within 1.17 times their covalent radii and 0.7 Å of both atoms' shortest: Pr–S 13.7 per nm² at 2.78–3.43 Å, Pr–Ag 8.2 per nm² at 3.10–3.45 Å", "structure": {"cell_A": [[6.851, 0.0, 0.0], [0.745, 15.954, 0.0], [0.0, 0.0, 51.84]], "symbols": "Ag Ag S S Ag S As As S Ag S S Ag Ag Ag Ag S S Ag S As As S Ag S S Ag Ag Ag Ag S S Ag S As As S Ag S S Ag Ag Ag Ag S S Ag S As As S Ag S S Ag Ag Ag Ag S S Ag S As As S Ag S S Ag Ag Ag Ag S S Ag S As As S Ag S S Ag Ag Ag Ag S S Ag S As As S Ag S S Ag Ag Ag Ag S S Ag S As As S Ag S S Ag Ag Ag Ag S S Ag S As As S Ag S S Ag Ag Ag Ag S S Ag S As As S Ag S S Ag Ag H Pr H H Pr H H Pr H H Pr H H Pr H H Pr H H Pr H H Pr H H Pr H H Pr H H Pr H H Pr H H Pr H H Pr H H Pr H H Pr H H Pr H H Pr H H Pr H H Pr H H Pr H H Pr H H Pr H H Pr H H Pr H H Pr H H Pr H H Pr H H Pr H H Pr H H Pr H H Pr H", "substrate_atoms": 140, "positions_from_the_learned_potential_A": [[5.8, 2.79, 7.29], [6.15, 5.55, 7.49], [5.82, 0.23, 7.2], [1.02, 4.06, 6.72], [0.68, 7.84, 8.44], [3.59, 2.91, 8.64], [0.3, 0.8, 8.9], [2.19, 4.74, 8.54], [5.4, 6.93, 9.26], [5.47, 3.8, 10.03], [5.69, 0.38, 10.62], [1.02, 4.21, 10.47], [3.12, 1.81, 10.8], [0.36, 6.39, 11.4], [3.53, 6.38, 11.8], [6.73, 1.6, 12.42], [4.47, 4.24, 12.47], [2.37, 0.35, 12.6], [2.18, 3.76, 13.19], [2.11, 7.0, 14.13], [5.75, 4.87, 14.26], [3.85, 0.89, 14.26], [0.21, 3.01, 14.38], [4.08, 7.75, 15.32], [4.27, 4.34, 15.91], [2.57, 0.26, 16.04], [1.77, 5.59, 16.1], [1.64, 2.39, 16.71], [5.06, 2.39, 17.16], [5.2, 5.59, 17.77], [5.99, 0.26, 17.83], [0.84, 4.34, 17.95], [0.66, 7.75, 18.55], [3.63, 3.01, 19.49], [0.42, 0.89, 19.61], [2.32, 4.87, 19.61], [5.53, 7.0, 19.74], [5.61, 3.76, 20.68], [5.8, 0.35, 21.27], [1.04, 4.24, 21.4], [3.3, 1.6, 21.45], [6.96, 6.38, 22.06], [3.53, 6.38, 22.52], [6.73, 1.6, 23.13], [4.47, 4.24, 23.18], [2.37, 0.35, 23.31], [2.18, 3.76, 23.9], [2.11, 7.0, 24.84], [5.75, 4.87, 24.97], [3.85, 0.89, 24.97], [0.21, 3.01, 25.1], [4.08, 7.75, 26.03], [4.27, 4.34, 26.63], [2.57, 0.26, 26.75], [1.77, 5.59, 26.81], [1.55, 2.48, 27.4], [5.22, 2.4, 27.76], [4.6, 5.98, 28.51], [6.34, 0.42, 28.68], [0.96, 4.53, 28.86], [0.55, 7.26, 28.91], [3.62, 2.79, 30.15], [0.66, 0.8, 30.73], [2.84, 4.88, 30.2], [5.56, 7.3, 30.77], [5.92, 3.7, 30.24], [7.15, 15.58, 32.4], [6.55, 3.29, 32.67], [3.01, 1.34, 32.11], [1.18, 5.35, 32.11], [2.74, 10.77, 7.29], [3.1, 13.53, 7.49], [2.76, 8.21, 7.2], [4.81, 12.04, 6.72], [4.48, 15.82, 8.44], [0.54, 10.89, 8.64], [4.09, 8.78, 8.9], [5.99, 12.72, 8.54], [2.35, 14.91, 9.26], [2.42, 11.77, 10.03], [2.63, 8.35, 10.62], [4.82, 12.19, 10.47], [6.92, 9.79, 10.8], [4.16, 14.37, 11.4], [7.33, 14.36, 11.8], [3.67, 9.58, 12.42], [1.41, 12.22, 12.47], [6.17, 8.33, 12.6], [5.98, 11.74, 13.19], [5.91, 14.97, 14.13], [2.69, 12.85, 14.26], [0.79, 8.86, 14.26], [4.01, 10.99, 14.38], [1.03, 15.73, 15.32], [1.22, 12.32, 15.91], [6.37, 8.23, 16.04], [5.57, 13.57, 16.1], [5.43, 10.37, 16.71], [2.01, 10.37, 17.16], [2.15, 13.57, 17.77], [2.94, 8.23, 17.83], [4.64, 12.32, 17.95], [4.45, 15.73, 18.55], [0.58, 10.99, 19.49], [4.22, 8.86, 19.61], [6.12, 12.85, 19.61], [2.48, 14.97, 19.74], [2.56, 11.74, 20.68], [2.74, 8.33, 21.27], [4.84, 12.22, 21.4], [7.1, 9.58, 21.45], [3.91, 14.36, 22.06], [7.33, 14.36, 22.52], [3.67, 9.58, 23.13], [1.41, 12.22, 23.18], [6.17, 8.33, 23.31], [5.98, 11.74, 23.9], [5.91, 14.97, 24.84], [2.69, 12.85, 24.97], [0.79, 8.86, 24.97], [4.01, 10.99, 25.1], [1.03, 15.73, 26.03], [1.22, 12.32, 26.63], [6.37, 8.23, 26.75], [5.57, 13.57, 26.81], [5.47, 10.38, 27.47], [2.15, 10.46, 27.86], [1.53, 13.98, 28.32], [2.9, 8.36, 28.82], [4.95, 12.23, 28.91], [4.77, 15.8, 28.82], [6.62, 11.06, 32.33], [4.31, 9.19, 30.38], [6.64, 12.6, 30.49], [2.81, 15.11, 30.12], [2.5, 12.13, 30.2], [3.06, 9.06, 32.37], [3.42, 12.95, 32.58], [0.83, 8.15, 31.65], [5.04, 14.64, 31.42], [6.58, 7.02, 45.12], [1.83, 3.06, 44.22], [0.79, 5.09, 43.48], [1.83, 3.06, 41.87], [0.79, 5.09, 41.02], [6.6, 7.13, 40.18], [0.78, 5.12, 38.56], [6.6, 7.15, 37.75], [1.86, 3.17, 36.96], [6.55, 7.27, 35.27], [2.09, 7.18, 34.52], [0.84, 5.23, 35.37], [6.39, 3.03, 45.12], [2.39, 15.03, 44.22], [0.61, 1.1, 43.48], [2.39, 15.03, 41.87], [0.6, 1.1, 41.02], [6.42, 3.14, 40.18], [0.6, 1.09, 38.56], [6.41, 3.14, 37.81], [2.42, 15.14, 36.86], [6.34, 3.19, 35.49], [1.86, 3.19, 34.51], [0.67, 1.22, 35.01], [3.06, 5.03, 45.12], [5.16, 1.07, 44.22], [4.13, 3.1, 43.48], [5.16, 1.07, 41.87], [4.12, 3.1, 41.02], [3.08, 5.13, 40.18], [4.12, 3.1, 38.57], [3.09, 5.15, 37.78], [5.21, 1.19, 36.93], [3.22, 5.18, 35.34], [5.48, 5.18, 34.44], [4.12, 3.3, 34.22], [6.95, 15.0, 45.12], [2.2, 11.04, 44.22], [1.17, 13.07, 43.48], [2.2, 11.04, 41.87], [1.16, 13.07, 41.02], [6.97, 15.1, 40.18], [1.16, 13.06, 38.54], [6.98, 15.1, 37.76], [2.22, 11.17, 36.82], [6.96, 15.11, 35.35], [2.45, 15.13, 34.3], [1.15, 13.18, 34.45], [2.87, 1.04, 45.12], [5.72, 13.03, 44.22], [4.69, 15.06, 43.48], [5.72, 13.03, 41.87], [4.68, 15.06, 41.02], [2.9, 1.14, 40.18], [4.69, 15.06, 38.55], [2.9, 1.14, 37.79], [5.75, 13.14, 36.83], [3.0, 1.22, 35.39], [5.24, 1.26, 34.41], [4.76, 15.2, 34.33], [6.76, 11.01, 45.12], [2.02, 7.05, 44.22], [0.98, 9.08, 43.48], [2.01, 7.05, 41.87], [0.97, 9.08, 41.02], [6.79, 11.12, 40.18], [0.97, 9.1, 38.55], [6.79, 11.12, 37.75], [2.05, 7.19, 36.95], [6.8, 11.11, 35.33], [2.17, 11.14, 34.27], [0.92, 9.14, 34.29], [3.43, 13.0, 45.12], [5.53, 9.04, 44.22], [4.5, 11.08, 43.48], [5.53, 9.05, 41.87], [4.49, 11.07, 41.02], [3.46, 13.11, 40.18], [4.5, 11.09, 38.55], [3.46, 13.11, 37.76], [5.55, 9.18, 36.79], [3.48, 13.22, 35.42], [5.7, 13.1, 34.28], [4.47, 11.15, 34.94], [3.25, 9.01, 45.12], [5.35, 5.06, 44.22], [4.31, 7.09, 43.48], [5.35, 5.06, 41.87], [4.31, 7.09, 41.02], [3.27, 9.12, 40.18], [4.31, 7.11, 38.56], [3.28, 9.14, 37.76], [5.38, 5.18, 36.91], [3.26, 9.11, 35.34], [5.47, 9.19, 34.24], [4.36, 7.14, 34.11]], "relaxed_positions_A": [[5.8, 2.79, 7.29], [6.15, 5.55, 7.49], [5.82, 0.23, 7.2], [1.02, 4.06, 6.72], [0.68, 7.84, 8.44], [3.59, 2.91, 8.64], [0.3, 0.8, 8.9], [2.19, 4.74, 8.54], [5.4, 6.93, 9.26], [5.47, 3.8, 10.03], [5.69, 0.38, 10.62], [1.02, 4.21, 10.47], [3.12, 1.81, 10.8], [0.36, 6.39, 11.4], [3.53, 6.38, 11.8], [6.73, 1.6, 12.42], [4.47, 4.24, 12.47], [2.37, 0.35, 12.6], [2.18, 3.76, 13.19], [2.11, 7.0, 14.13], [5.75, 4.87, 14.26], [3.85, 0.89, 14.26], [0.21, 3.01, 14.38], [4.08, 7.75, 15.32], [4.27, 4.34, 15.91], [2.57, 0.26, 16.04], [1.77, 5.59, 16.1], [1.64, 2.39, 16.71], [5.06, 2.39, 17.16], [5.2, 5.59, 17.77], [5.99, 0.26, 17.83], [0.84, 4.34, 17.95], [0.66, 7.75, 18.55], [3.63, 3.01, 19.49], [0.42, 0.89, 19.61], [2.32, 4.87, 19.61], [5.53, 7.0, 19.74], [5.61, 3.76, 20.68], [5.8, 0.35, 21.27], [1.04, 4.24, 21.4], [3.3, 1.6, 21.45], [6.96, 6.38, 22.06], [3.53, 6.38, 22.52], [6.73, 1.6, 23.13], [4.47, 4.24, 23.18], [2.37, 0.35, 23.31], [2.18, 3.76, 23.9], [2.11, 7.0, 24.84], [5.75, 4.87, 24.97], [3.85, 0.89, 24.97], [0.21, 3.01, 25.1], [4.08, 7.75, 26.03], [4.27, 4.34, 26.63], [2.57, 0.26, 26.75], [1.77, 5.59, 26.81], [1.39, 2.4, 27.51], [5.19, 2.38, 27.74], [4.63, 5.91, 28.54], [6.4, 0.45, 28.61], [0.99, 4.55, 28.87], [0.54, 7.28, 28.99], [3.67, 2.76, 30.05], [0.93, 0.72, 31.0], [2.84, 4.85, 30.23], [5.47, 7.23, 30.63], [5.99, 3.63, 30.21], [7.26, 15.42, 32.39], [6.64, 3.13, 32.6], [3.18, 1.31, 32.07], [1.15, 5.38, 32.15], [2.74, 10.77, 7.29], [3.1, 13.53, 7.49], [2.76, 8.21, 7.2], [4.81, 12.04, 6.72], [4.48, 15.82, 8.44], [0.54, 10.89, 8.64], [4.09, 8.78, 8.9], [5.99, 12.72, 8.54], [2.35, 14.91, 9.26], [2.42, 11.77, 10.03], [2.63, 8.35, 10.62], [4.82, 12.19, 10.47], [6.92, 9.79, 10.8], [4.16, 14.37, 11.4], [7.33, 14.36, 11.8], [3.67, 9.58, 12.42], [1.41, 12.22, 12.47], [6.17, 8.33, 12.6], [5.98, 11.74, 13.19], [5.91, 14.97, 14.13], [2.69, 12.85, 14.26], [0.79, 8.86, 14.26], [4.01, 10.99, 14.38], [1.03, 15.73, 15.32], [1.22, 12.32, 15.91], [6.37, 8.23, 16.04], [5.57, 13.57, 16.1], [5.43, 10.37, 16.71], [2.01, 10.37, 17.16], [2.15, 13.57, 17.77], [2.94, 8.23, 17.83], [4.64, 12.32, 17.95], [4.45, 15.73, 18.55], [0.58, 10.99, 19.49], [4.22, 8.86, 19.61], [6.12, 12.85, 19.61], [2.48, 14.97, 19.74], [2.56, 11.74, 20.68], [2.74, 8.33, 21.27], [4.84, 12.22, 21.4], [7.1, 9.58, 21.45], [3.91, 14.36, 22.06], [7.33, 14.36, 22.52], [3.67, 9.58, 23.13], [1.41, 12.22, 23.18], [6.17, 8.33, 23.31], [5.98, 11.74, 23.9], [5.91, 14.97, 24.84], [2.69, 12.85, 24.97], [0.79, 8.86, 24.97], [4.01, 10.99, 25.1], [1.03, 15.73, 26.03], [1.22, 12.32, 26.63], [6.37, 8.23, 26.75], [5.57, 13.57, 26.81], [5.6, 10.38, 27.51], [2.03, 10.49, 27.94], [1.49, 14.04, 28.29], [2.8, 8.39, 28.78], [5.03, 12.2, 28.94], [4.84, 15.86, 28.88], [6.74, 10.91, 32.25], [4.3, 9.14, 30.37], [6.75, 12.52, 30.53], [2.9, 15.01, 30.06], [2.57, 12.19, 30.21], [3.18, 9.04, 32.36], [3.49, 12.9, 32.54], [0.74, 8.06, 31.83], [5.09, 14.61, 31.44], [6.68, 6.93, 44.92], [1.93, 2.97, 44.02], [0.89, 5.0, 43.28], [1.93, 2.97, 41.67], [0.89, 5.0, 40.82], [6.7, 7.03, 39.98], [0.88, 5.04, 38.41], [6.65, 7.05, 37.64], [1.94, 3.08, 36.81], [6.64, 7.14, 35.22], [2.19, 7.12, 34.5], [0.92, 5.12, 35.1], [6.49, 2.94, 44.92], [2.49, 14.93, 44.02], [0.71, 1.01, 43.28], [2.48, 14.93, 41.67], [0.7, 1.01, 40.82], [6.51, 3.04, 39.98], [0.7, 1.03, 38.4], [6.49, 3.07, 37.69], [2.52, 15.06, 36.76], [6.38, 3.1, 35.39], [1.93, 3.08, 34.42], [0.76, 1.14, 34.87], [3.16, 4.93, 44.92], [5.26, 0.97, 44.02], [4.22, 3.0, 43.28], [5.26, 0.97, 41.67], [4.22, 3.0, 40.82], [3.18, 5.04, 39.98], [4.21, 3.03, 38.39], [3.17, 5.05, 37.66], [5.29, 1.1, 36.81], [3.28, 5.07, 35.24], [5.57, 5.07, 34.35], [4.18, 3.16, 34.1], [7.05, 14.9, 44.92], [2.3, 10.94, 44.02], [1.26, 12.98, 43.28], [2.3, 10.95, 41.67], [1.26, 12.97, 40.82], [7.07, 15.01, 39.98], [1.25, 12.98, 38.38], [7.07, 15.02, 37.65], [2.3, 11.08, 36.74], [7.08, 15.04, 35.28], [2.53, 15.03, 34.29], [1.21, 13.09, 34.48], [2.97, 0.94, 44.92], [5.82, 12.94, 44.02], [4.78, 14.97, 43.28], [5.82, 12.94, 41.67], [4.78, 14.97, 40.82], [2.99, 1.05, 39.98], [4.78, 14.98, 38.39], [2.99, 1.06, 37.67], [5.82, 13.05, 36.73], [3.08, 1.17, 35.27], [5.34, 1.17, 34.38], [4.84, 15.09, 34.42], [6.86, 10.91, 44.92], [2.11, 6.96, 44.02], [1.08, 8.99, 43.28], [2.11, 6.96, 41.67], [1.07, 8.99, 40.82], [6.88, 11.02, 39.98], [1.06, 9.01, 38.39], [6.87, 11.02, 37.63], [2.1, 7.1, 36.86], [6.87, 11.06, 35.25], [2.25, 11.09, 34.24], [1.02, 9.09, 34.37], [3.53, 12.91, 44.92], [5.63, 8.95, 44.02], [4.6, 10.98, 43.28], [5.63, 8.95, 41.67], [4.59, 10.98, 40.82], [3.55, 13.02, 39.98], [4.59, 11.01, 38.39], [3.54, 13.03, 37.66], [5.62, 9.09, 36.71], [3.54, 13.1, 35.34], [5.76, 12.96, 34.26], [4.55, 11.04, 34.78], [3.34, 8.92, 44.92], [5.45, 4.96, 44.02], [4.41, 6.99, 43.28], [5.44, 4.96, 41.67], [4.4, 6.99, 40.82], [3.37, 9.03, 39.98], [4.38, 7.02, 38.39], [3.35, 9.05, 37.65], [5.46, 5.09, 36.78], [3.36, 9.02, 35.28], [5.57, 9.06, 34.22], [4.46, 7.04, 34.11]], "largest_force_eV_per_A": 0.077}, "notes_on_the_results": {"warnings": ["The joined cell has rearranged, moving an atom of S in Ag₃AsS₃ by 2.2 Å and an atom of H in PrH₂ by 1.5 Å, and another search could end elsewhere.", "The crystals have begun to react or mix, and the values include that. These atoms have lost at least half of their shortest bonds to their own crystal, and are bonded to the other: 2 Ag of Ag₃AsS₃ (from S to Pr) and 1 S of Ag₃AsS₃ (from Ag to Pr)."]}, "run_times": ["structure search with the learned potential PET-MAD and D3 (236 atoms): 2,343 s on 16 vCPUs (AMD EPYC).", "r²SCAN+rVV10 potentials and edges of a bulk crystal in our DFT code (14 atoms): 33 s on 16 vCPUs (AMD EPYC).", "HSE06 band edges of a bulk crystal in our DFT code (14 atoms): 117 s on 16 vCPUs (AMD EPYC).", "r²SCAN+rVV10 relaxation of a slab in our DFT code, 3 runs (96 to 236 atoms): 61 to 1,937 s each on 16 vCPUs (AMD EPYC).", "r²SCAN+rVV10 single point of a slab in our DFT code (236 atoms): 367 s on 60 vCPUs (AMD EPYC).", "r²SCAN+rVV10 single point of a slab in our DFT code, 2 runs (96 to 140 atoms): 53 to 221 s each on 16 vCPUs (AMD EPYC)."]}